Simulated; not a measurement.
{"series": "Adsorption of NH2 on hexagonal La₂O₃(0001)", "what_changes": "how the surface is ended", "about": "These values are gathered from the members' own records, and the series may have further members that aren't given here. A pair of members is compared in the methods that have both. The methods disagree on it if two put it in opposite orders, each by more than any stated margin, and it's otherwise too close to tell if one is within that margin. Signs are counted likewise. A percentage is null where the mean size is within the margin. Agreement between methods doesn't show that they're right.", "quantities": [{"quantity": "adsorption energy, in eV", "methods_and_checks": ["Plane-wave PAW DFT, with one adsorbate in a periodic slab's cell. A learned potential proposed the poses, r²SCAN+rVV10 relaxed the best, and the other functionals took its lowest structure, which they relaxed again on metals and left as it was elsewhere, so another form may be lower in them. Each value is for the lowest structure found in which the adsorbate stays whole, counted from the clean slab and the free adsorbate, and is negative for binding. A member that reacted in every start, or in effect in its lowest structure, is missing. Reactions weren't searched for and no barrier was calculated, so a member with no remark on a lower product may be only metastable too. Members can also differ in their cell, as each one's coverage shows, and unlike surfaces in their slab's thickness and in how fully they're ended."], "members": [{"member": "bare hexagonal La₂O₃(0001)", "note": "0.8 per nm²; N bonded to the surface's La at 2.62 Å; its class is unchecked against measurements", "r²SCAN+rVV10": -0.67, "rev-vdW-DF2": -0.73, "RPBE-D3": -0.62, "HSE06-D3": -0.63, "ωB97M-V": -0.56}, {"member": "fluorinated hexagonal La₂O₃(0001), with 15.0 F per nm²", "note": "0.8 per nm²; N bonded to the surface's La at 2.68 Å; counted from a metastable form of the clean slab; its class is unchecked against measurements", "r²SCAN+rVV10": -0.75, "rev-vdW-DF2": -0.68, "RPBE-D3": -0.59, "HSE06-D3": -0.72, "ωB97M-V": -0.75}, {"member": "hydroxylated hexagonal La₂O₃(0001), with 10.0 OH per nm²", "note": "0.8 per nm²; N bonded to the surface's La at 2.73 Å, hydrogen-bonded; counted from a metastable form of the clean slab; its class is unchecked against measurements", "r²SCAN+rVV10": -0.65, "rev-vdW-DF2": -0.68, "RPBE-D3": -0.61, "HSE06-D3": -0.54, "ωB97M-V": -0.51}], "agreement": {"margin": 0.05, "all methods": {"on_each_member's_sign": {"agree": 3, "disagree": 0}, "on_each_pair's_order": {"agree": 0, "disagree": 0, "too_close_to_tell": 3}}, "rev-vdW-DF2 against r²SCAN+rVV10": {"on_each_member's_sign": {"agree": 3, "disagree": 0}, "on_each_pair's_order": {"agree": 0, "disagree": 0, "too_close_to_tell": 3}, "mean_difference": -0.00667, "mean_absolute_difference_as_percent_of_the_mean_size": 7.7, "mean_absolute_difference_in_changes_between_members_as_percent_of_their_mean_size": 130.0}, "RPBE-D3 against r²SCAN+rVV10": {"on_each_member's_sign": {"agree": 3, "disagree": 0}, "on_each_pair's_order": {"agree": 0, "disagree": 0, "too_close_to_tell": 3}, "mean_difference": 0.0833, "mean_absolute_difference_as_percent_of_the_mean_size": 12.1, "mean_absolute_difference_in_changes_between_members_as_percent_of_their_mean_size": 120.0}, "HSE06-D3 against r²SCAN+rVV10": {"on_each_member's_sign": {"agree": 3, "disagree": 0}, "on_each_pair's_order": {"agree": 2, "disagree": 0, "too_close_to_tell": 1}, "mean_difference": 0.06, "mean_absolute_difference_as_percent_of_the_mean_size": 8.7, "mean_absolute_difference_in_changes_between_members_as_percent_of_their_mean_size": 80.0}, "ωB97M-V against r²SCAN+rVV10": {"on_each_member's_sign": {"agree": 3, "disagree": 0}, "on_each_pair's_order": {"agree": 2, "disagree": 0, "too_close_to_tell": 1}, "mean_difference": 0.0833, "mean_absolute_difference_as_percent_of_the_mean_size": 12.1, "mean_absolute_difference_in_changes_between_members_as_percent_of_their_mean_size": 140.0}}}]}